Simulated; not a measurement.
{"series": "Thermal ALD from Ni(dmap)2 and Al(CH3)3 and then H2", "what_changes": "the film or its face", "about": "These values are gathered from the members' own records, and the series may have further members that aren't given here. A pair of members is compared in the methods that have both. The methods disagree on it if two put it in opposite orders, each by more than any stated margin, and it's otherwise too close to tell if one is within that margin. Signs are counted likewise. A percentage is null where the mean size is within the margin. Agreement between methods doesn't show that they're right.", "quantities": [{"quantity": "the lowest temperature at which the precursor by itself goes on depositing its metal, or a carbide, nitride, oxide or phosphide of it, in K", "methods_and_checks": ["Our own mean-field simulations of thermal ALD on one face of the film, every 25 °C from 50 to 650 °C, with rate constants from plane-wave DFT: rev-vdW-DF2's structures and vibrations, and each functional's single points. Doses are 10 Pa of the precursor for 2 s and 100 Pa of each co-reactant for 10 s. optB88-vdW is close kin to rev-vdW-DF2, and RPBE has no dispersion, which can give a molecule a false barrier to landing. The model has only the film's own surface and buries free carbon only where a quantity says so, so it can miss the decomposition that ends a real window. It assumes that by-products never return, so that an uphill cycle can run, that a dose of Si or B limits itself, and that just one layer of a compound film can react in a cycle, and mixes freely. It also assumes that H and a co-reactant's own species don't crowd the precursor's, though in DFT's layers they do. Many windows rest on that, so a note gives rev-vdW-DF2's value with shared crowding where it differs. Each cycle has its own list of steps, whose choice can change a carbon-bearing precursor's growth hundreds of times, and decide whether there is any. A full layer can jam, since a step's products need their whole size in it, which can give a false lack of growth. Growth can be very sensitive to those sizes: making one residue 7% smaller cut one cycle's a hundredfold, and giving fragments that differ only in H their own sizes, in place of one, moved some onsets by over 200 K, in several functionals alike. Growth counts as the film's where it's near its composition, the precursor doesn't go on depositing with its residues, and no one foreign solid stays favoured, with over one atom a nm² of its foreign elements on the face, through all the doses (in unlimited growth, the precursor's) of the last cycle, or of most of the last ones where they swing. One usually is after some dose, so a real film may be impure. Growth doesn't count as self-limited where a longer dose of the precursor, or of a co-reactant with Al or Zn, was found to raise the deposit steeply, to several layers. All four functionals put every checked deposition from a halide, a carbonyl or RuO4 too far uphill, by about half of its enthalpy's mean size, so a lack of growth, or etching, may be false even where they agree. This model missed our pass mark against published processes (70% of each outcome right, and temperatures within 50 K, better than guessing their median and 75% in order). So did an earlier version, whose cases guided its changes. It ran at its own doses, on flat faces, and is fitted to no case, but wasn't built blind to any. Growth counted, self-limited or not, at any temperature that the paper tried, unless one foreign solid stayed favoured. The figures are rev-vdW-DF2's. Its new cases are too few for a pass. Of 6 processes that grew the metal, it grew it in 3, but all of those are just old cases with one more dose. In 6 that grew an oxide or a nitride, it grew no metal, but nothing else either. For 7 precursors, its temperatures of decomposition were a mean 219 K from the published ones (42% of the absolute temperature; +162 K with its sign), or 120 K (23%; +40 K) if their carbon can become graphite, against 85 K for guessing their median. Many of the published ones are only upper bounds, and one is disputed. On the old cases, which are no test of the changes, it grew the metal in 19 of the 24 that did (RPBE in 4, and rev-vdW-DF2 in 2 if every adsorbate crowds every other), and wrongly in 3 of the 11 that didn't. It was off by 78 K (16%; +58 K) in 18 lowest reported temperatures of growth, against 47 K for guessing, and by 267 K (50%; +255 K) in 8 of decomposition, or 126 K (24%; +37 K) with graphite, against 86 K. Temperatures outside 50 to 650 °C count as those ends, and without graphite 9 of the 15 precursors didn't decompose below 650 °C. Most of the processes that grew the metal burn the ligands of Ru, Rh or Ir, and none confirms the model's growth from a chloride, or of a silicide or an aluminide. The model also missed our pass mark on published processes for Co, Cu, Ni, Pt, W and four nitrides, with no silicide or aluminide among them. They were listed beforehand, but the model was then changed after runs on closely related cycles, and a few weren't calculated. In rev-vdW-DF2 it grew the metal in 13 of 15 that did (7 if every adsorbate crowds every other, and 4 in RPBE), though two of those were only a Cu precursor's own decomposition. The count stayed at 13 until more of nitrogen's steps were added, which made it 14, but that came after these results had been seen, so the gain is no test. It grew the metal in just 2 of 12 more that had been set aside as poorer tests. It grew a conducting nitride in 2 of 10 that did, and only from 450 °C. Of 28 that gave an oxide, another nitride or nothing, it wrongly grew the conductor in 11 (4 with that crowding), and nothing in 14. With O₂ or O₃ as the only co-reactant, all 12 processes of Co, Cu, Ni and W really gave oxides, but it gave the metal in 7. It was off by a mean 122 K (23% of the absolute temperature; +89 K with its sign) in 11 lowest reported temperatures of growth, most of all on the nitrides, against 79 K for guessing their median. In 11 temperatures of decomposition, many only bounds and none on Cu or Ni, it was off by 264 K (51%; +264 K), or 135 K (26%; +84 K) with graphite, against 66 K. Those figures count as 650 °C the 2 that didn't grow below that, and the 7 that didn't decompose (1 with graphite)."], "members": [{"member": "NiAl(100)", "note": "Perhaps lower in rev-vdW-DF2, r²SCAN+rVV10 and optB88-vdW. With shared crowding, 373 K. Any metal from the precursor by itself grows at this compound face's rates, though it would soon cover the face, so such growth may be false. As the precursor lands, a ligand already lets go of much of its hold on the metal, so its binding includes that, and its first barriers aren't those of the whole molecule. Whether a search finds such a form is partly chance, and can make similar precursors' binding differ by over 2 eV. The precursor's carbon has no sink in the model's main runs, so any that stays shuts the face, and limits the growth by assumption. A lack of deposition by the precursor alone, or a window's upper end, is therefore no sign that it's stable. In the other limit, if its carbon can also become graphite with no barrier, which may be too easy, the precursor alone first goes on depositing at 50 °C in rev-vdW-DF2. Only bare C atoms and chains become graphite, so any other fragments can jam the face, and delay that by over 100 K. Near or below the simulated amounts of O*, DFT's layers rebuild the face or react, so their saturation is unsure, and a real face may go on reacting.", "rev-vdW-DF2": 323.0, "r²SCAN+rVV10": 323.0, "optB88-vdW": 323.0, "RPBE": 398.0}, {"member": "NiAl(110)", "note": "No temperature can be given in RPBE. With shared crowding, 398 K. Any metal from the precursor by itself grows at this compound face's rates, though it would soon cover the face, so such growth may be false. The precursor's carbon has no sink in the model's main runs, so any that stays shuts the face, and limits the growth by assumption. A lack of deposition by the precursor alone, or a window's upper end, is therefore no sign that it's stable. In the other limit, if its carbon can also become graphite with no barrier, which may be too easy, the precursor alone first goes on depositing at 75 °C in rev-vdW-DF2. Only bare C atoms and chains become graphite, so any other fragments can jam the face, and delay that by over 100 K. Near or below the simulated amounts of O*, DFT's layers rebuild the face or react, so their saturation is unsure, and a real face may go on reacting.", "rev-vdW-DF2": 348.0, "optB88-vdW": 398.0}, {"member": "Ni₂Al₃(10-11)", "note": "Any metal from the precursor by itself grows at this compound face's rates, though it would soon cover the face, so such growth may be false. As the precursor lands, a ligand already lets go of much of its hold on the metal, so its binding includes that, and its first barriers aren't those of the whole molecule. Whether a search finds such a form is partly chance, and can make similar precursors' binding differ by over 2 eV. The precursor's carbon has no sink in the model's main runs, so any that stays shuts the face, and limits the growth by assumption. A lack of deposition by the precursor alone, or a window's upper end, is therefore no sign that it's stable. In the other limit, if its carbon can also become graphite with no barrier, which may be too easy, the precursor alone first goes on depositing at 225 °C in rev-vdW-DF2. Only bare C atoms and chains become graphite, so any other fragments can jam the face, and delay that by over 100 K. Near or below the simulated amounts of O*, DFT's layers rebuild the face or react, so their saturation is unsure, and a real face may go on reacting.", "rev-vdW-DF2": 523.0, "r²SCAN+rVV10": 798.0, "optB88-vdW": 673.0, "RPBE": 473.0}]}, {"quantity": "the lowest temperature at which one dose of the precursor by itself leaves a C atom a nm² in broken ligands, in K", "methods_and_checks": ["Our own mean-field simulations of thermal ALD on one face of the film, every 25 °C from 50 to 650 °C, with rate constants from plane-wave DFT: rev-vdW-DF2's structures and vibrations, and each functional's single points. Doses are 10 Pa of the precursor for 2 s and 100 Pa of each co-reactant for 10 s. optB88-vdW is close kin to rev-vdW-DF2, and RPBE has no dispersion, which can give a molecule a false barrier to landing. The model has only the film's own surface and buries free carbon only where a quantity says so, so it can miss the decomposition that ends a real window. It assumes that by-products never return, so that an uphill cycle can run, that a dose of Si or B limits itself, and that just one layer of a compound film can react in a cycle, and mixes freely. It also assumes that H and a co-reactant's own species don't crowd the precursor's, though in DFT's layers they do. Many windows rest on that, so a note gives rev-vdW-DF2's value with shared crowding where it differs. Each cycle has its own list of steps, whose choice can change a carbon-bearing precursor's growth hundreds of times, and decide whether there is any. A full layer can jam, since a step's products need their whole size in it, which can give a false lack of growth. Growth can be very sensitive to those sizes: making one residue 7% smaller cut one cycle's a hundredfold, and giving fragments that differ only in H their own sizes, in place of one, moved some onsets by over 200 K, in several functionals alike. Growth counts as the film's where it's near its composition, the precursor doesn't go on depositing with its residues, and no one foreign solid stays favoured, with over one atom a nm² of its foreign elements on the face, through all the doses (in unlimited growth, the precursor's) of the last cycle, or of most of the last ones where they swing. One usually is after some dose, so a real film may be impure. Growth doesn't count as self-limited where a longer dose of the precursor, or of a co-reactant with Al or Zn, was found to raise the deposit steeply, to several layers. All four functionals put every checked deposition from a halide, a carbonyl or RuO4 too far uphill, by about half of its enthalpy's mean size, so a lack of growth, or etching, may be false even where they agree. This model missed our pass mark against published processes (70% of each outcome right, and temperatures within 50 K, better than guessing their median and 75% in order). So did an earlier version, whose cases guided its changes. It ran at its own doses, on flat faces, and is fitted to no case, but wasn't built blind to any. Growth counted, self-limited or not, at any temperature that the paper tried, unless one foreign solid stayed favoured. The figures are rev-vdW-DF2's. Its new cases are too few for a pass. Of 6 processes that grew the metal, it grew it in 3, but all of those are just old cases with one more dose. In 6 that grew an oxide or a nitride, it grew no metal, but nothing else either. For 7 precursors, its temperatures of decomposition were a mean 219 K from the published ones (42% of the absolute temperature; +162 K with its sign), or 120 K (23%; +40 K) if their carbon can become graphite, against 85 K for guessing their median. Many of the published ones are only upper bounds, and one is disputed. On the old cases, which are no test of the changes, it grew the metal in 19 of the 24 that did (RPBE in 4, and rev-vdW-DF2 in 2 if every adsorbate crowds every other), and wrongly in 3 of the 11 that didn't. It was off by 78 K (16%; +58 K) in 18 lowest reported temperatures of growth, against 47 K for guessing, and by 267 K (50%; +255 K) in 8 of decomposition, or 126 K (24%; +37 K) with graphite, against 86 K. Temperatures outside 50 to 650 °C count as those ends, and without graphite 9 of the 15 precursors didn't decompose below 650 °C. Most of the processes that grew the metal burn the ligands of Ru, Rh or Ir, and none confirms the model's growth from a chloride, or of a silicide or an aluminide. The model also missed our pass mark on published processes for Co, Cu, Ni, Pt, W and four nitrides, with no silicide or aluminide among them. They were listed beforehand, but the model was then changed after runs on closely related cycles, and a few weren't calculated. In rev-vdW-DF2 it grew the metal in 13 of 15 that did (7 if every adsorbate crowds every other, and 4 in RPBE), though two of those were only a Cu precursor's own decomposition. The count stayed at 13 until more of nitrogen's steps were added, which made it 14, but that came after these results had been seen, so the gain is no test. It grew the metal in just 2 of 12 more that had been set aside as poorer tests. It grew a conducting nitride in 2 of 10 that did, and only from 450 °C. Of 28 that gave an oxide, another nitride or nothing, it wrongly grew the conductor in 11 (4 with that crowding), and nothing in 14. With O₂ or O₃ as the only co-reactant, all 12 processes of Co, Cu, Ni and W really gave oxides, but it gave the metal in 7. It was off by a mean 122 K (23% of the absolute temperature; +89 K with its sign) in 11 lowest reported temperatures of growth, most of all on the nitrides, against 79 K for guessing their median. In 11 temperatures of decomposition, many only bounds and none on Cu or Ni, it was off by 264 K (51%; +264 K), or 135 K (26%; +84 K) with graphite, against 66 K. Those figures count as 650 °C the 2 that didn't grow below that, and the 7 that didn't decompose (1 with graphite)."], "members": [{"member": "NiAl(100)", "note": "Perhaps lower in optB88-vdW. With shared crowding, 373 K. Any metal from the precursor by itself grows at this compound face's rates, though it would soon cover the face, so such growth may be false. As the precursor lands, a ligand already lets go of much of its hold on the metal, so its binding includes that, and its first barriers aren't those of the whole molecule. Whether a search finds such a form is partly chance, and can make similar precursors' binding differ by over 2 eV. The precursor's carbon has no sink in the model's main runs, so any that stays shuts the face, and limits the growth by assumption. A lack of deposition by the precursor alone, or a window's upper end, is therefore no sign that it's stable. In the other limit, if its carbon can also become graphite with no barrier, which may be too easy, the precursor alone first goes on depositing at 50 °C in rev-vdW-DF2. Only bare C atoms and chains become graphite, so any other fragments can jam the face, and delay that by over 100 K. Near or below the simulated amounts of O*, DFT's layers rebuild the face or react, so their saturation is unsure, and a real face may go on reacting.", "rev-vdW-DF2": 398.0, "r²SCAN+rVV10": 423.0, "optB88-vdW": 323.0, "RPBE": 423.0}, {"member": "NiAl(110)", "note": "None up to 923 K in RPBE. With shared crowding, 423 K. Any metal from the precursor by itself grows at this compound face's rates, though it would soon cover the face, so such growth may be false. The precursor's carbon has no sink in the model's main runs, so any that stays shuts the face, and limits the growth by assumption. A lack of deposition by the precursor alone, or a window's upper end, is therefore no sign that it's stable. In the other limit, if its carbon can also become graphite with no barrier, which may be too easy, the precursor alone first goes on depositing at 75 °C in rev-vdW-DF2. Only bare C atoms and chains become graphite, so any other fragments can jam the face, and delay that by over 100 K. Near or below the simulated amounts of O*, DFT's layers rebuild the face or react, so their saturation is unsure, and a real face may go on reacting.", "rev-vdW-DF2": 398.0, "r²SCAN+rVV10": 398.0}, {"member": "Ni₂Al₃(10-11)", "note": "None up to 923 K in RPBE. Any metal from the precursor by itself grows at this compound face's rates, though it would soon cover the face, so such growth may be false. As the precursor lands, a ligand already lets go of much of its hold on the metal, so its binding includes that, and its first barriers aren't those of the whole molecule. Whether a search finds such a form is partly chance, and can make similar precursors' binding differ by over 2 eV. The precursor's carbon has no sink in the model's main runs, so any that stays shuts the face, and limits the growth by assumption. A lack of deposition by the precursor alone, or a window's upper end, is therefore no sign that it's stable. In the other limit, if its carbon can also become graphite with no barrier, which may be too easy, the precursor alone first goes on depositing at 225 °C in rev-vdW-DF2. Only bare C atoms and chains become graphite, so any other fragments can jam the face, and delay that by over 100 K. Near or below the simulated amounts of O*, DFT's layers rebuild the face or react, so their saturation is unsure, and a real face may go on reacting.", "rev-vdW-DF2": 473.0, "r²SCAN+rVV10": 473.0, "optB88-vdW": 473.0}]}, {"quantity": "the lowest temperature at which the precursor by itself goes on depositing if its carbon can also become graphite with no barrier, in K", "methods_and_checks": ["Our own mean-field simulations of thermal ALD on one face of the film, every 25 °C from 50 to 650 °C, with rate constants from plane-wave DFT: rev-vdW-DF2's structures and vibrations, and each functional's single points. Doses are 10 Pa of the precursor for 2 s and 100 Pa of each co-reactant for 10 s. optB88-vdW is close kin to rev-vdW-DF2, and RPBE has no dispersion, which can give a molecule a false barrier to landing. The model has only the film's own surface and buries free carbon only where a quantity says so, so it can miss the decomposition that ends a real window. It assumes that by-products never return, so that an uphill cycle can run, that a dose of Si or B limits itself, and that just one layer of a compound film can react in a cycle, and mixes freely. It also assumes that H and a co-reactant's own species don't crowd the precursor's, though in DFT's layers they do. Many windows rest on that, so a note gives rev-vdW-DF2's value with shared crowding where it differs. Each cycle has its own list of steps, whose choice can change a carbon-bearing precursor's growth hundreds of times, and decide whether there is any. A full layer can jam, since a step's products need their whole size in it, which can give a false lack of growth. Growth can be very sensitive to those sizes: making one residue 7% smaller cut one cycle's a hundredfold, and giving fragments that differ only in H their own sizes, in place of one, moved some onsets by over 200 K, in several functionals alike. Growth counts as the film's where it's near its composition, the precursor doesn't go on depositing with its residues, and no one foreign solid stays favoured, with over one atom a nm² of its foreign elements on the face, through all the doses (in unlimited growth, the precursor's) of the last cycle, or of most of the last ones where they swing. One usually is after some dose, so a real film may be impure. Growth doesn't count as self-limited where a longer dose of the precursor, or of a co-reactant with Al or Zn, was found to raise the deposit steeply, to several layers. All four functionals put every checked deposition from a halide, a carbonyl or RuO4 too far uphill, by about half of its enthalpy's mean size, so a lack of growth, or etching, may be false even where they agree. This model missed our pass mark against published processes (70% of each outcome right, and temperatures within 50 K, better than guessing their median and 75% in order). So did an earlier version, whose cases guided its changes. It ran at its own doses, on flat faces, and is fitted to no case, but wasn't built blind to any. Growth counted, self-limited or not, at any temperature that the paper tried, unless one foreign solid stayed favoured. The figures are rev-vdW-DF2's. Its new cases are too few for a pass. Of 6 processes that grew the metal, it grew it in 3, but all of those are just old cases with one more dose. In 6 that grew an oxide or a nitride, it grew no metal, but nothing else either. For 7 precursors, its temperatures of decomposition were a mean 219 K from the published ones (42% of the absolute temperature; +162 K with its sign), or 120 K (23%; +40 K) if their carbon can become graphite, against 85 K for guessing their median. Many of the published ones are only upper bounds, and one is disputed. On the old cases, which are no test of the changes, it grew the metal in 19 of the 24 that did (RPBE in 4, and rev-vdW-DF2 in 2 if every adsorbate crowds every other), and wrongly in 3 of the 11 that didn't. It was off by 78 K (16%; +58 K) in 18 lowest reported temperatures of growth, against 47 K for guessing, and by 267 K (50%; +255 K) in 8 of decomposition, or 126 K (24%; +37 K) with graphite, against 86 K. Temperatures outside 50 to 650 °C count as those ends, and without graphite 9 of the 15 precursors didn't decompose below 650 °C. Most of the processes that grew the metal burn the ligands of Ru, Rh or Ir, and none confirms the model's growth from a chloride, or of a silicide or an aluminide. The model also missed our pass mark on published processes for Co, Cu, Ni, Pt, W and four nitrides, with no silicide or aluminide among them. They were listed beforehand, but the model was then changed after runs on closely related cycles, and a few weren't calculated. In rev-vdW-DF2 it grew the metal in 13 of 15 that did (7 if every adsorbate crowds every other, and 4 in RPBE), though two of those were only a Cu precursor's own decomposition. The count stayed at 13 until more of nitrogen's steps were added, which made it 14, but that came after these results had been seen, so the gain is no test. It grew the metal in just 2 of 12 more that had been set aside as poorer tests. It grew a conducting nitride in 2 of 10 that did, and only from 450 °C. Of 28 that gave an oxide, another nitride or nothing, it wrongly grew the conductor in 11 (4 with that crowding), and nothing in 14. With O₂ or O₃ as the only co-reactant, all 12 processes of Co, Cu, Ni and W really gave oxides, but it gave the metal in 7. It was off by a mean 122 K (23% of the absolute temperature; +89 K with its sign) in 11 lowest reported temperatures of growth, most of all on the nitrides, against 79 K for guessing their median. In 11 temperatures of decomposition, many only bounds and none on Cu or Ni, it was off by 264 K (51%; +264 K), or 135 K (26%; +84 K) with graphite, against 66 K. Those figures count as 650 °C the 2 that didn't grow below that, and the 7 that didn't decompose (1 with graphite)."], "members": [{"member": "NiAl(100)", "note": "Perhaps lower in rev-vdW-DF2, r²SCAN+rVV10 and optB88-vdW. With shared crowding, 373 K. Any metal from the precursor by itself grows at this compound face's rates, though it would soon cover the face, so such growth may be false. As the precursor lands, a ligand already lets go of much of its hold on the metal, so its binding includes that, and its first barriers aren't those of the whole molecule. Whether a search finds such a form is partly chance, and can make similar precursors' binding differ by over 2 eV. The precursor's carbon has no sink in the model's main runs, so any that stays shuts the face, and limits the growth by assumption. A lack of deposition by the precursor alone, or a window's upper end, is therefore no sign that it's stable. In the other limit, if its carbon can also become graphite with no barrier, which may be too easy, the precursor alone first goes on depositing at 50 °C in rev-vdW-DF2. Only bare C atoms and chains become graphite, so any other fragments can jam the face, and delay that by over 100 K. Near or below the simulated amounts of O*, DFT's layers rebuild the face or react, so their saturation is unsure, and a real face may go on reacting.", "rev-vdW-DF2": 323.0, "r²SCAN+rVV10": 323.0, "optB88-vdW": 323.0, "RPBE": 398.0}, {"member": "NiAl(110)", "note": "No temperature can be given in RPBE. With shared crowding, 398 K. Any metal from the precursor by itself grows at this compound face's rates, though it would soon cover the face, so such growth may be false. The precursor's carbon has no sink in the model's main runs, so any that stays shuts the face, and limits the growth by assumption. A lack of deposition by the precursor alone, or a window's upper end, is therefore no sign that it's stable. In the other limit, if its carbon can also become graphite with no barrier, which may be too easy, the precursor alone first goes on depositing at 75 °C in rev-vdW-DF2. Only bare C atoms and chains become graphite, so any other fragments can jam the face, and delay that by over 100 K. Near or below the simulated amounts of O*, DFT's layers rebuild the face or react, so their saturation is unsure, and a real face may go on reacting.", "rev-vdW-DF2": 348.0, "optB88-vdW": 398.0}, {"member": "Ni₂Al₃(10-11)", "note": "With shared crowding, 523 K. Any metal from the precursor by itself grows at this compound face's rates, though it would soon cover the face, so such growth may be false. As the precursor lands, a ligand already lets go of much of its hold on the metal, so its binding includes that, and its first barriers aren't those of the whole molecule. Whether a search finds such a form is partly chance, and can make similar precursors' binding differ by over 2 eV. The precursor's carbon has no sink in the model's main runs, so any that stays shuts the face, and limits the growth by assumption. A lack of deposition by the precursor alone, or a window's upper end, is therefore no sign that it's stable. In the other limit, if its carbon can also become graphite with no barrier, which may be too easy, the precursor alone first goes on depositing at 225 °C in rev-vdW-DF2. Only bare C atoms and chains become graphite, so any other fragments can jam the face, and delay that by over 100 K. Near or below the simulated amounts of O*, DFT's layers rebuild the face or react, so their saturation is unsure, and a real face may go on reacting.", "rev-vdW-DF2": 498.0, "r²SCAN+rVV10": 523.0, "optB88-vdW": 498.0, "RPBE": 473.0}]}, {"quantity": "the width of the film's window of self-limited growth up to 400 °C, in K (25 for each temperature in it)", "methods_and_checks": ["Our own mean-field simulations of thermal ALD on one face of the film, every 25 °C from 50 to 650 °C, with rate constants from plane-wave DFT: rev-vdW-DF2's structures and vibrations, and each functional's single points. Doses are 10 Pa of the precursor for 2 s and 100 Pa of each co-reactant for 10 s. optB88-vdW is close kin to rev-vdW-DF2, and RPBE has no dispersion, which can give a molecule a false barrier to landing. The model has only the film's own surface and buries free carbon only where a quantity says so, so it can miss the decomposition that ends a real window. It assumes that by-products never return, so that an uphill cycle can run, that a dose of Si or B limits itself, and that just one layer of a compound film can react in a cycle, and mixes freely. It also assumes that H and a co-reactant's own species don't crowd the precursor's, though in DFT's layers they do. Many windows rest on that, so a note gives rev-vdW-DF2's value with shared crowding where it differs. Each cycle has its own list of steps, whose choice can change a carbon-bearing precursor's growth hundreds of times, and decide whether there is any. A full layer can jam, since a step's products need their whole size in it, which can give a false lack of growth. Growth can be very sensitive to those sizes: making one residue 7% smaller cut one cycle's a hundredfold, and giving fragments that differ only in H their own sizes, in place of one, moved some onsets by over 200 K, in several functionals alike. Growth counts as the film's where it's near its composition, the precursor doesn't go on depositing with its residues, and no one foreign solid stays favoured, with over one atom a nm² of its foreign elements on the face, through all the doses (in unlimited growth, the precursor's) of the last cycle, or of most of the last ones where they swing. One usually is after some dose, so a real film may be impure. Growth doesn't count as self-limited where a longer dose of the precursor, or of a co-reactant with Al or Zn, was found to raise the deposit steeply, to several layers. All four functionals put every checked deposition from a halide, a carbonyl or RuO4 too far uphill, by about half of its enthalpy's mean size, so a lack of growth, or etching, may be false even where they agree. This model missed our pass mark against published processes (70% of each outcome right, and temperatures within 50 K, better than guessing their median and 75% in order). So did an earlier version, whose cases guided its changes. It ran at its own doses, on flat faces, and is fitted to no case, but wasn't built blind to any. Growth counted, self-limited or not, at any temperature that the paper tried, unless one foreign solid stayed favoured. The figures are rev-vdW-DF2's. Its new cases are too few for a pass. Of 6 processes that grew the metal, it grew it in 3, but all of those are just old cases with one more dose. In 6 that grew an oxide or a nitride, it grew no metal, but nothing else either. For 7 precursors, its temperatures of decomposition were a mean 219 K from the published ones (42% of the absolute temperature; +162 K with its sign), or 120 K (23%; +40 K) if their carbon can become graphite, against 85 K for guessing their median. Many of the published ones are only upper bounds, and one is disputed. On the old cases, which are no test of the changes, it grew the metal in 19 of the 24 that did (RPBE in 4, and rev-vdW-DF2 in 2 if every adsorbate crowds every other), and wrongly in 3 of the 11 that didn't. It was off by 78 K (16%; +58 K) in 18 lowest reported temperatures of growth, against 47 K for guessing, and by 267 K (50%; +255 K) in 8 of decomposition, or 126 K (24%; +37 K) with graphite, against 86 K. Temperatures outside 50 to 650 °C count as those ends, and without graphite 9 of the 15 precursors didn't decompose below 650 °C. Most of the processes that grew the metal burn the ligands of Ru, Rh or Ir, and none confirms the model's growth from a chloride, or of a silicide or an aluminide. The model also missed our pass mark on published processes for Co, Cu, Ni, Pt, W and four nitrides, with no silicide or aluminide among them. They were listed beforehand, but the model was then changed after runs on closely related cycles, and a few weren't calculated. In rev-vdW-DF2 it grew the metal in 13 of 15 that did (7 if every adsorbate crowds every other, and 4 in RPBE), though two of those were only a Cu precursor's own decomposition. The count stayed at 13 until more of nitrogen's steps were added, which made it 14, but that came after these results had been seen, so the gain is no test. It grew the metal in just 2 of 12 more that had been set aside as poorer tests. It grew a conducting nitride in 2 of 10 that did, and only from 450 °C. Of 28 that gave an oxide, another nitride or nothing, it wrongly grew the conductor in 11 (4 with that crowding), and nothing in 14. With O₂ or O₃ as the only co-reactant, all 12 processes of Co, Cu, Ni and W really gave oxides, but it gave the metal in 7. It was off by a mean 122 K (23% of the absolute temperature; +89 K with its sign) in 11 lowest reported temperatures of growth, most of all on the nitrides, against 79 K for guessing their median. In 11 temperatures of decomposition, many only bounds and none on Cu or Ni, it was off by 264 K (51%; +264 K), or 135 K (26%; +84 K) with graphite, against 66 K. Those figures count as 650 °C the 2 that didn't grow below that, and the 7 that didn't decompose (1 with graphite)."], "members": [{"member": "NiAl(100)", "note": "Any metal from the precursor by itself grows at this compound face's rates, though it would soon cover the face, so such growth may be false. As the precursor lands, a ligand already lets go of much of its hold on the metal, so its binding includes that, and its first barriers aren't those of the whole molecule. Whether a search finds such a form is partly chance, and can make similar precursors' binding differ by over 2 eV. The precursor's carbon has no sink in the model's main runs, so any that stays shuts the face, and limits the growth by assumption. A lack of deposition by the precursor alone, or a window's upper end, is therefore no sign that it's stable. In the other limit, if its carbon can also become graphite with no barrier, which may be too easy, the precursor alone first goes on depositing at 50 °C in rev-vdW-DF2. Only bare C atoms and chains become graphite, so any other fragments can jam the face, and delay that by over 100 K. At 200 °C in r²SCAN+rVV10 the cycles don't settle, but swing, and their mean is given. Such swings need the model's uniform layer, and may not be real. Near or below the simulated amounts of O*, DFT's layers rebuild the face or react, so their saturation is unsure, and a real face may go on reacting.", "rev-vdW-DF2": 0.0, "r²SCAN+rVV10": 0.0, "optB88-vdW": 0.0, "RPBE": 0.0}, {"member": "NiAl(110)", "note": "Any metal from the precursor by itself grows at this compound face's rates, though it would soon cover the face, so such growth may be false. The precursor's carbon has no sink in the model's main runs, so any that stays shuts the face, and limits the growth by assumption. A lack of deposition by the precursor alone, or a window's upper end, is therefore no sign that it's stable. In the other limit, if its carbon can also become graphite with no barrier, which may be too easy, the precursor alone first goes on depositing at 75 °C in rev-vdW-DF2. Only bare C atoms and chains become graphite, so any other fragments can jam the face, and delay that by over 100 K. Growth counts as self-limited at 125 to 150 °C in rev-vdW-DF2; 200 to 250 °C in r²SCAN+rVV10; 300 to 350 °C in optB88-vdW, though it's unlimited at a lower temperature. Only thresholds tell the two apart, so it may still rise in step with the dose. At 250 °C in r²SCAN+rVV10; 375 to 400 °C in optB88-vdW the cycles don't settle, but swing, and their mean is given. Such swings need the model's uniform layer, and may not be real. In rev-vdW-DF2 at 375 to 400 °C a dose converts or removes nearly all of the main solid in the one layer within reach, so with a deeper reach it might go on. Near or below the simulated amounts of O*, DFT's layers rebuild the face or react, so their saturation is unsure, and a real face may go on reacting.", "rev-vdW-DF2": 0.0, "r²SCAN+rVV10": 0.0, "optB88-vdW": 0.0, "RPBE": 0.0}, {"member": "Ni₂Al₃(10-11)", "note": "Any metal from the precursor by itself grows at this compound face's rates, though it would soon cover the face, so such growth may be false. As the precursor lands, a ligand already lets go of much of its hold on the metal, so its binding includes that, and its first barriers aren't those of the whole molecule. Whether a search finds such a form is partly chance, and can make similar precursors' binding differ by over 2 eV. The precursor's carbon has no sink in the model's main runs, so any that stays shuts the face, and limits the growth by assumption. A lack of deposition by the precursor alone, or a window's upper end, is therefore no sign that it's stable. In the other limit, if its carbon can also become graphite with no barrier, which may be too easy, the precursor alone first goes on depositing at 225 °C in rev-vdW-DF2. Only bare C atoms and chains become graphite, so any other fragments can jam the face, and delay that by over 100 K. Growth counts as self-limited at 275 to 350 °C in rev-vdW-DF2, though it's unlimited at a lower temperature. Only thresholds tell the two apart, so it may still rise in step with the dose. At 100 °C in RPBE the cycles don't settle, but swing, and their mean is given. Such swings need the model's uniform layer, and may not be real. In rev-vdW-DF2 at 275 to 350 and 400 °C a dose converts or removes nearly all of the main solid in the one layer within reach, so with a deeper reach it might go on. Near or below the simulated amounts of O*, DFT's layers rebuild the face or react, so their saturation is unsure, and a real face may go on reacting.", "rev-vdW-DF2": 0.0, "r²SCAN+rVV10": 0.0, "optB88-vdW": 0.0, "RPBE": 0.0}], "agreement": {"margin": 25.0, "all methods but RPBE": {"on_each_member's_sign": {"agree": 0, "disagree": 0, "too_close_to_tell": 3}, "on_each_pair's_order": {"agree": 0, "disagree": 0, "too_close_to_tell": 3}}, "all methods": {"on_each_member's_sign": {"agree": 0, "disagree": 0, "too_close_to_tell": 3}, "on_each_pair's_order": {"agree": 0, "disagree": 0, "too_close_to_tell": 3}}, "r²SCAN+rVV10 against rev-vdW-DF2": {"on_each_member's_sign": {"agree": 0, "disagree": 0, "too_close_to_tell": 3}, "on_each_pair's_order": {"agree": 0, "disagree": 0, "too_close_to_tell": 3}, "mean_difference": 0.0, "mean_absolute_difference_as_percent_of_the_mean_size": null, "mean_absolute_difference_in_changes_between_members_as_percent_of_their_mean_size": null}, "optB88-vdW against rev-vdW-DF2": {"on_each_member's_sign": {"agree": 0, "disagree": 0, "too_close_to_tell": 3}, "on_each_pair's_order": {"agree": 0, "disagree": 0, "too_close_to_tell": 3}, "mean_difference": 0.0, "mean_absolute_difference_as_percent_of_the_mean_size": null, "mean_absolute_difference_in_changes_between_members_as_percent_of_their_mean_size": null}, "RPBE against rev-vdW-DF2": {"on_each_member's_sign": {"agree": 0, "disagree": 0, "too_close_to_tell": 3}, "on_each_pair's_order": {"agree": 0, "disagree": 0, "too_close_to_tell": 3}, "mean_difference": 0.0, "mean_absolute_difference_as_percent_of_the_mean_size": null, "mean_absolute_difference_in_changes_between_members_as_percent_of_their_mean_size": null}}}]}